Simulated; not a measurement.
{"series": "Paramagnetic pairs with a vacancy of Al in wurtzite AlN, at the charge -1", "what_changes": "its partner (a small v is a vacancy)", "about": "These values are gathered from the members' own records, and the series may have further members that aren't given here. A pair of members is compared in the methods that have both. The methods disagree on it if two put it in opposite orders, each by more than any stated margin, and it's otherwise too close to tell if one is within that margin. Signs are counted likewise. A percentage is null where the mean size is within the margin. Agreement between methods doesn't show that they're right.", "quantities": [{"quantity": "the principal hyperfine coupling of ²⁷Al, for the shell and along the axis where it's largest in HSE06, in MHz", "methods_and_checks": ["These are calculated by DFT in VASP, in HSE06, a dielectric-dependent PBE0, r²SCAN and PBEsol, all at HSE06's static structure, with no spin–orbit coupling. Even in the hybrids, a small isotropic part can be off by tens of per cent or more for that reason, as each record's tests on radicals show. Each cell has one k-point. For the same spin density a coupling goes as 1/S. Against measured couplings, HSE06's median error in size was 7% for nuclei other than transition-metal guests' own, which passed our check, and 39% for those, which missed it: d³ and d⁵ ions were too small, and the d⁷ and d⁸ ions of Co, Ni and Cu too large."], "members": [{"member": "B_Al, S = 1", "HSE06": -15.3, "DD-PBE0": -15.2, "r²SCAN": -14.3, "PBEsol": -11.1}, {"member": "Be_Al, S = 3/2", "note": "another state is close", "HSE06": -10.8, "DD-PBE0": -10.7, "r²SCAN": -11.0, "PBEsol": -9.23}, {"member": "C_N, S = 1/2", "note": "never the lowest charge", "HSE06": -30.3, "DD-PBE0": -30.1, "r²SCAN": -29.9, "PBEsol": -22.8}, {"member": "Ga_Al, S = 1", "HSE06": -14.9, "DD-PBE0": -14.8, "r²SCAN": -14.7, "PBEsol": -11.5}, {"member": "Ge_Al, S = 1/2", "HSE06": -30.1, "DD-PBE0": -29.9, "r²SCAN": -29.0, "PBEsol": -21.2}, {"member": "H_i, S = 1/2", "HSE06": -29.4, "DD-PBE0": -29.2, "r²SCAN": -27.9, "PBEsol": -20.5}, {"member": "Hf_Al, S = 1/2", "HSE06": -31.3, "DD-PBE0": -31.1, "r²SCAN": -30.9, "PBEsol": -22.8}, {"member": "Mg_Al, S = 3/2", "note": "another state is close", "HSE06": -9.93, "DD-PBE0": -9.85, "r²SCAN": -10.2, "PBEsol": -8.73}, {"member": "O_N, S = 1/2", "HSE06": -31.3, "DD-PBE0": -31.1, "r²SCAN": -30.4, "PBEsol": -23.1}, {"member": "S_N, S = 1/2", "HSE06": -31.2, "DD-PBE0": -30.9, "r²SCAN": -31.9, "PBEsol": -24.7}, {"member": "Sc_Al, S = 1", "HSE06": -15.2, "DD-PBE0": -15.1, "r²SCAN": -15.2, "PBEsol": -12.5}, {"member": "Si_Al, S = 1/2", "HSE06": -30.5, "DD-PBE0": -30.3, "r²SCAN": -29.9, "PBEsol": -22.0}, {"member": "Y_Al, S = 1", "HSE06": -14.6, "DD-PBE0": -14.5, "r²SCAN": -14.5, "PBEsol": -12.0}, {"member": "Zn_Al, S = 3/2", "note": "another state is close", "HSE06": -9.88, "DD-PBE0": -9.8, "r²SCAN": -10.1, "PBEsol": -8.44}, {"member": "Zr_Al, S = 1/2", "note": "a small coupling of Zr is rough", "HSE06": -31.2, "DD-PBE0": -31.0, "r²SCAN": -30.8, "PBEsol": -22.6}, {"member": "v_N, S = 1/2", "HSE06": 141.0, "DD-PBE0": 140.0, "r²SCAN": 157.0, "PBEsol": 150.0}], "agreement": {"margin": 1.0, "all methods": {"on_each_member's_sign": {"agree": 16, "disagree": 0}, "on_each_pair's_order": {"agree": 91, "disagree": 0, "too_close_to_tell": 29}}, "DD-PBE0 against HSE06": {"on_each_member's_sign": {"agree": 16, "disagree": 0}, "on_each_pair's_order": {"agree": 91, "disagree": 0, "too_close_to_tell": 29}, "mean_difference": 0.085, "mean_absolute_difference_as_percent_of_the_mean_size": 0.7, "mean_absolute_difference_in_changes_between_members_as_percent_of_their_mean_size": 0.7}, "r²SCAN against HSE06": {"on_each_member's_sign": {"agree": 16, "disagree": 0}, "on_each_pair's_order": {"agree": 92, "disagree": 0, "too_close_to_tell": 28}, "mean_difference": 1.33, "mean_absolute_difference_as_percent_of_the_mean_size": 5.0, "mean_absolute_difference_in_changes_between_members_as_percent_of_their_mean_size": 8.7}, "PBEsol against HSE06": {"on_each_member's_sign": {"agree": 16, "disagree": 0}, "on_each_pair's_order": {"agree": 92, "disagree": 0, "too_close_to_tell": 28}, "mean_difference": 5.73, "mean_absolute_difference_as_percent_of_the_mean_size": 19.2, "mean_absolute_difference_in_changes_between_members_as_percent_of_their_mean_size": 12.1}}}, {"quantity": "the principal hyperfine coupling of ¹⁴N, for the shell and along the axis where it's largest in HSE06, in MHz", "methods_and_checks": ["These are calculated by DFT in VASP, in HSE06, a dielectric-dependent PBE0, r²SCAN and PBEsol, all at HSE06's static structure, with no spin–orbit coupling. Even in the hybrids, a small isotropic part can be off by tens of per cent or more for that reason, as each record's tests on radicals show. Each cell has one k-point. For the same spin density a coupling goes as 1/S. Against measured couplings, HSE06's median error in size was 7% for nuclei other than transition-metal guests' own, which passed our check, and 39% for those, which missed it: d³ and d⁵ ions were too small, and the d⁷ and d⁸ ions of Co, Ni and Cu too large."], "members": [{"member": "B_Al, S = 1", "HSE06": 53.4, "DD-PBE0": 53.0, "r²SCAN": 63.9, "PBEsol": 42.3}, {"member": "Be_Al, S = 3/2", "note": "another state is close", "HSE06": 33.3, "DD-PBE0": 33.1, "r²SCAN": 39.6, "PBEsol": 27.2}, {"member": "C_N, S = 1/2", "note": "never the lowest charge", "HSE06": 102.0, "DD-PBE0": 102.0, "r²SCAN": 119.0, "PBEsol": 75.3}, {"member": "Ga_Al, S = 1", "HSE06": 53.4, "DD-PBE0": 53.1, "r²SCAN": 61.9, "PBEsol": 40.1}, {"member": "Ge_Al, S = 1/2", "HSE06": 101.0, "DD-PBE0": 100.0, "r²SCAN": 116.0, "PBEsol": 71.6}, {"member": "H_i, S = 1/2", "HSE06": 98.0, "DD-PBE0": 97.2, "r²SCAN": 112.0, "PBEsol": 69.0}, {"member": "Hf_Al, S = 1/2", "HSE06": 105.0, "DD-PBE0": 104.0, "r²SCAN": 122.0, "PBEsol": 75.2}, {"member": "Mg_Al, S = 3/2", "note": "another state is close", "HSE06": 33.7, "DD-PBE0": 33.5, "r²SCAN": 40.5, "PBEsol": 28.0}, {"member": "O_N, S = 1/2", "HSE06": 103.0, "DD-PBE0": 102.0, "r²SCAN": 117.0, "PBEsol": 73.3}, {"member": "S_N, S = 1/2", "HSE06": 106.0, "DD-PBE0": 105.0, "r²SCAN": 127.0, "PBEsol": 81.3}, {"member": "Sc_Al, S = 1", "HSE06": 51.8, "DD-PBE0": 51.5, "r²SCAN": 60.8, "PBEsol": 40.2}, {"member": "Si_Al, S = 1/2", "HSE06": 104.0, "DD-PBE0": 104.0, "r²SCAN": 121.0, "PBEsol": 73.8}, {"member": "Y_Al, S = 1", "HSE06": 50.8, "DD-PBE0": 50.4, "r²SCAN": 59.0, "PBEsol": 39.2}, {"member": "Zn_Al, S = 3/2", "note": "another state is close", "HSE06": 34.4, "DD-PBE0": 34.1, "r²SCAN": 40.9, "PBEsol": 27.5}, {"member": "Zr_Al, S = 1/2", "note": "a small coupling of Zr is rough", "HSE06": 105.0, "DD-PBE0": 104.0, "r²SCAN": 122.0, "PBEsol": 74.9}, {"member": "v_N, S = 1/2", "note": "In PBEsol this coupling differs between the one k-point and a mesh by 11% of the larger.", "HSE06": 11.0, "DD-PBE0": 10.9, "r²SCAN": 12.2, "PBEsol": 9.89}], "agreement": {"margin": 1.0, "all methods": {"on_each_member's_sign": {"agree": 16, "disagree": 0}, "on_each_pair's_order": {"agree": 100, "disagree": 1, "too_close_to_tell": 19}}, "DD-PBE0 against HSE06": {"on_each_member's_sign": {"agree": 16, "disagree": 0}, "on_each_pair's_order": {"agree": 106, "disagree": 0, "too_close_to_tell": 14}, "mean_difference": -0.5, "mean_absolute_difference_as_percent_of_the_mean_size": 0.7, "mean_absolute_difference_in_changes_between_members_as_percent_of_their_mean_size": 1.2}, "r²SCAN against HSE06": {"on_each_member's_sign": {"agree": 16, "disagree": 0}, "on_each_pair's_order": {"agree": 107, "disagree": 0, "too_close_to_tell": 13}, "mean_difference": 11.8, "mean_absolute_difference_as_percent_of_the_mean_size": 16.5, "mean_absolute_difference_in_changes_between_members_as_percent_of_their_mean_size": 16.5}, "PBEsol against HSE06": {"on_each_member's_sign": {"agree": 16, "disagree": 0}, "on_each_pair's_order": {"agree": 102, "disagree": 1, "too_close_to_tell": 17}, "mean_difference": -18.6, "mean_absolute_difference_as_percent_of_the_mean_size": 25.9, "mean_absolute_difference_in_changes_between_members_as_percent_of_their_mean_size": 32.6}}}]}